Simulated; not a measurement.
{"formula": "BaYF6", "space_group": "P-1", "property": "effective masses", "method": {"name": "r²SCAN without spin–orbit coupling or phonons, as the bare bands' conductivity masses, averaged over each edge's carriers at 300 K", "program": "The DFT code and BoltzTraP2 26.3.1"}, "notes": ["A carrier's mass is the harmonic mean over directions.", "The distance to the next band is the least at one k-point, among the states within 0.1 eV of the edge.", "A density-of-states mass gives the effective density of states at 300 K, and can lie under the conductivity mass where a band isn't parabolic.", "Values are capped at 50 mₑ. A heavier mass is only rough, and the interpolation's noise can make it far too light.", "Coordinates of k are in the reciprocal axes of the conventional cell.", "The remaining notes are on the crystal's structure and ground state.", "DFT overbinds the F₃⁻ ion. In our test of the free ion, F⁻ and F₂ bind by 1.03 eV in CCSD(T), but by 1.76 in r²SCAN and 1.24 in HSE06. So a crystal that holds it can seem more stable than it is, by about that difference for each ion. In our tests on three salts of Br₃⁻ and I₃⁻, which are measured from the solid halogens, r²SCAN and HSE06 differed by under 0.1 eV, against 0.6 to 0.7 for those of F₃⁻.", "The gap of a halide in r²SCAN is typically 25 to 35% too narrow, by our tests."], "caution": "Some of these results are doubtful; see the notes after them.", "structure": {"cell": {"a": 7.541, "b": 8.532, "c": 8.686, "alpha": 95.35, "beta": 118.54, "gamma": 95.43}, "sites": [["Ba", "2i", 0.2232, 0.4278, 0.242], ["Ba", "2i", 0.2551, 0.318, 0.7505], ["Y", "2i", 0.2757, 0.9029, 0.2115], ["Y", "2i", 0.3229, 0.7683, 0.7327], ["F", "1a", 0, 0, 0], ["F", "1f", 0.5, 0, 0.5], ["F", "2i", 0.0154, 0.6829, 0.1027], ["F", "2i", 0.0422, 0.1809, 0.3684], ["F", "2i", 0.0729, 0.5749, 0.6803], ["F", "2i", 0.09, 0.0014, 0.3925], ["F", "2i", 0.1584, 0.7989, 0.4337], ["F", "2i", 0.277, 0.8142, 0.9646], ["F", "2i", 0.3551, 0.5595, 0.5726], ["F", "2i", 0.3829, 0.0303, 0.7632], ["F", "2i", 0.3644, 0.1622, 0.2264], ["F", "2i", 0.4358, 0.6996, 0.2934], ["F", "2i", 0.4766, 0.386, 0.0876]], "relaxed_in": "r²SCAN", "starting_structure": "a guess, made by putting other elements into another crystal's structure, and relaxing or resizing it with learned potentials"}, "values": {"electron_mass_mₑ": "over 50", "electron_masses_by_direction_mₑ": {"along b": 29, "at 15° from the normal to the bc plane": "over 50", "at 14° from the normal to the ab plane": "over 50"}, "electron_density_of_states_mass_mₑ": 26, "effective_density_of_conduction_states_at_300_K_per_cm3": 3.4e+21, "conduction_bottom_at": "zone-boundary point k = (0, 0.5, 0)", "distance_to_the_next_conduction_band_eV": 0.01, "hole_mass_mₑ": 20, "hole_masses_by_direction_mₑ": {"along [101]": 7.0, "at 8° from [110]": "over 50", "at 5° from [1−1−1]": "over 50"}, "hole_density_of_states_mass_mₑ": 16, "effective_density_of_valence_states_at_300_K_per_cm3": 1.6e+21, "valence_top_at": "zone-boundary point k = (−0.5, 0.5, 0.5)", "distance_to_the_next_valence_band_eV": 0.0}, "ground_state": {"method": "r²SCAN", "program": "dft", "energy_above_hull_meV_per_atom": 81, "magnetic_order": "none"}, "notes_on_the_results": {"notes": ["Electrons, whose edge lies at the zone-boundary point k = (0, 0.5, 0): 28.7 mₑ along b, 1200 at 15° from the normal to the bc plane and 2400 at 14° from the normal to the ab plane, with a harmonic mean of 83. Their density-of-states mass, with all bands and valleys, is 26.2 mₑ. At the edge's own wavevector, the next band lies 0.02 eV higher. Among the states within 0.1 eV of the edge, that vertical distance falls to about 0.01 eV.", "The valence band comes within 0.02 eV of its top at the zone-boundary point k = (0, 0.5, 0) too.", "Holes, whose edge lies at the zone-boundary point k = (−0.5, 0.5, 0.5): 7.04 mₑ along [101], 150 at 8° from [110] and 1100 at 5° from [1−1−1], with a harmonic mean of 20.0. Their band comes within 0.02 eV of that edge at the zone-boundary point k = (0, 0.5, 0), where the gap counts as direct. Their density-of-states mass, with all bands and valleys, is 15.7 mₑ. At the edge's own wavevector, the next band lies 0.15 eV lower. Among the states within 0.1 eV of the edge, that vertical distance falls to zero.", "HSE06 puts the conduction bottom at zone-boundary point k = (−0.5, 0.5, 0.5), so the electrons' masses may differ from these.", "The gap of these bands, 1.20 eV, is well under HSE06's with spin–orbit coupling, 2.70, so their edges may be other states than the real ones, or have other shapes.", "The remaining notes are on the crystal's structure and ground state.", "The crystal's relaxation moved far from the starting structure."], "on_the_method": {"known_error": "We have no test on bands as narrow as its electrons' and holes', whose masses depend strongly on the functional, and whose real carriers often hop as small polarons."}}, "run_times": {"this_property": ["r²SCAN single point with band energies, 5 runs (32 atoms, 3×3×3 k-mesh): from 7 s (bands at 1 k-point) to 60 s (bands at 320 k-points) on 16 vCPUs (AMD EPYC), summing to 3.0 min.", "BoltzTraP2, band interpolation and Boltzmann transport (32 atoms, 8 bands, 160 irreducible k-points): 7 s on 4 vCPUs (AMD EPYC).", "Together these used 49 vCPU-minutes."]}}